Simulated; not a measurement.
{"material": "F-43m CdS(100) on I-4 InPS₄(100)", "family": "junctions of semiconductors and insulators", "design": {"substrate": "InPS4", "film": "CdS F-43m", "fit": 1}, "method": "One abrupt interface between two stoichiometric slabs in vacuum, at 0 K, with the film strained to the substrate. Indices are on the axes of each space group's standard setting. Each crystal was relaxed beforehand in r²SCAN+rVV10 in VASP. The learned potential PET-MAD ranked its faces and endings, and with D3 chose the arrangement, and but for magnetic metals and some other magnets set the film's thinning and inner displacements and each slab's far face, which DFT holds as they are. r²SCAN+rVV10 in our DFT code (PAW, 480 eV, dipole correction) relaxed up to 6 Å on each side of the interface, and the same atoms of each slab alone, for up to three pairs of endings. The values are those of the pair with the highest work of separation less the cost of its two cuts, which is the potential's less what the bare slabs gain in DFT. Band edges are those of the unstrained bulk crystals in HSE06, plus any spin–orbit shift from r²SCAN in VASP, lined up by the atoms' potentials in each slab's middle, and followed to the interface along any field there.", "check_against_measurements": {"summary": "The valence offsets were compared with published measurements on 103 pairs, whatever face was measured, and the conduction offsets on 40, many of them derived from measured gaps. They were 0.91 and 0.93 eV off (root mean square). Half of the valence offsets were within 0.38 eV, but 19 missed by over 1 eV, and the worst by 3.9 eV. Sorted afterwards, those with a face that is said to be made neutral by a partly filled plane, or with a warning of a field, did no better than predicting no change, and those with a gap of over 6 eV were about 1.2 eV off. The work and the dipole are unchecked. About a fifth of the library was added after this comparison: most of its magnets, ordered alloys and semimetals, every crystal of over 24 atoms, and those with Pr, Nd or a noble gas.", "properties": {"valence offset": {"bar": "missed, with a mean error in a change of 0.92 eV, against a bar of 0.35 and 1.76 for predicting no change", "least_change_taken_as_resolved": "0.95 eV"}, "conduction offset": {"bar": "missed, with a mean error in a change of 0.70 eV, against a bar of 0.35 and 1.42 for predicting no change", "least_change_taken_as_resolved": "0.95 eV"}}}, "known_limit": "Our DFT code often warns that a k-mesh, which is shifted off Γ, lacks the crystal's symmetry. For 107 bulk crystals with that warning, the HSE06 gaps were within 0.1 eV of VASP's. Its effect on the slabs is untested.", "warnings": ["Nothing tests how far the two crystals would react in time, or whether this interface could be grown. Other faces, endings or oxygen contents can give very different values."], "caution": "Some of these results are doubtful; see the notes after them.", "substrate": {"formula": "InPS4", "space_group": "I-4", "lattice_lengths_A": [5.637, 5.637, 9.058], "face": "(100)", "cells_in_the_ending": 1, "outer_planes_before_relaxing": "S₂, InP at 1.3 Å, S₂ at 2.6 Å, S₂ at 2.9 Å (the cut goes through a plane of S₃, and leaves it partly filled, with S₂)", "on_the_relaxed_bare_face": "each element's outermost atom lies at a depth of 0.0 Å for S, 1.2 Å for P and 2.0 Å for In", "hse06_gap_eV": 3.47, "r2scan_rvv10_gap_without_spin_orbit_coupling_eV": 2.81, "spin_orbit_coupling_included": true, "bare_ionisation_energy_eV": 7.36, "bare_electron_affinity_eV": 3.89}, "film": {"formula": "CdS", "space_group": "F-43m", "lattice_lengths_A": [5.862, 5.862, 5.862], "face": "(100)", "cells_in_the_ending": 2, "outer_planes_before_relaxing": "S, Cd₂ at 1.5 Å, S₂ at 2.9 Å", "on_the_relaxed_bare_face": "each element's outermost atom lies at a depth of 0.0 Å for S and 1.8 Å for Cd", "note": "The lattice lengths are the unstrained crystal's, and the bare levels the strained film's.", "hse06_gap_eV": 2.11, "r2scan_rvv10_gap_without_spin_orbit_coupling_eV": 1.5, "spin_orbit_coupling_included": true, "bare_ionisation_energy_eV": 7.85, "bare_electron_affinity_eV": 5.74}, "fit": "6 cells of CdS(100) on 2 of InPS₄(100), with [010] along [010], in 102.1 Å² and 180 atoms; the film is strained by +3.0% and −3.8% in the plane and +0.8% along its normal", "values": {"valence_offset_eV": -0.49, "conduction_offset_eV": -1.85, "work_of_separation_J_per_m2": 0.59, "shortest_distance_across_A": 2.1, "interface_dipole_eV": 0.0, "alignment": "staggered (type II), with the lower conduction edge in CdS and the higher valence edge in InPS₄"}, "standard_errors": {}, "definitions": {"valence_offset_eV": "The film's valence edge less the substrate's.", "conduction_offset_eV": "The film's conduction edge less the substrate's.", "work_of_separation_J_per_m2": "The energy to part the interface into two relaxed slabs, with the film still strained.", "shortest_distance_across_A": "The shortest distance between an atom of the substrate and one of the film.", "interface_dipole_eV": "How far joining raises the film's levels against the substrate's, from where a common vacuum level puts them."}, "search": ["the learned potential PET-MAD, with D3's dispersion, relaxed 32 placings of 2 pairs of endings, and has a work of separation of 0.72 J/m² for this one", "InPS₄ ends, before relaxing and in one cell of its face, in S₂, InP at 1.3 Å, S₂ at 2.6 Å, S₂ at 2.9 Å (the cut goes through a plane of S₃, and leaves it partly filled, with S₂)", "CdS(100) is made neutral by a partly filled outer plane, and ends, before relaxing and in 2 cells of its face, in S, Cd₂ at 1.5 Å, S₂ at 2.9 Å"], "other_endings": ["in the same DFT with CdS ending in Cd, S₂ at 1.5 Å, Cd₂ at 2.9 Å, which ranks 0.09 J/m² behind: valence offset +1.86 eV, conduction offset +0.50 eV, dipole +0.67 eV and work of separation 0.19 J/m², with a bare ionisation energy of 6.17 eV for CdS and Cd–S nearest across (its joined cell's furthest atom, of Cd, moved 1.27 Å; less sure, for a rearranged joined cell and a rearranged bare slab)"], "bonding": "shortest distance across 2.10 Å (S–S, the film's atom first); contacts within 1.17 times their covalent radii and 0.7 Å of both atoms' shortest: S–S 1.0 per nm² at 2.10 Å, S–In 2.0 per nm² at 2.46–2.84 Å, Cd–S 2.9 per nm² at 2.50–2.76 Å, Cd–In 1.0 per nm² at 3.10 Å", "structure": {"cell_A": [[5.637, 0.0, 0.0], [0.0, 18.116, 0.0], [0.0, 0.0, 57.6]], "symbols": "S S In P S S S S In P S S S S In P S S S S In P S S S S In P S S S S In P S S S S In P S S S S In P S S S S In P S S S S In P S S S S In P S S S S In P S S S S In P S S S S In P S S S Cd Cd S S Cd Cd S S Cd Cd S S Cd Cd S S Cd Cd S S Cd Cd S S Cd Cd S S Cd Cd S S Cd Cd S S Cd Cd S S Cd Cd S S Cd Cd S S Cd Cd S S Cd Cd S S Cd Cd S S Cd Cd S S Cd Cd S S Cd Cd S S Cd Cd S S Cd Cd S S Cd Cd S S Cd Cd S S Cd Cd S S Cd Cd S", "substrate_atoms": 84, "positions_from_the_learned_potential_A": [[3.79, 7.94, 6.85], [1.34, 5.67, 7.01], [5.18, 17.26, 8.85], [2.59, 6.72, 8.01], [4.07, 5.72, 9.16], [1.82, 7.91, 9.56], [1.07, 3.35, 9.67], [4.23, 1.2, 9.93], [2.82, 4.53, 11.01], [5.63, 2.24, 11.01], [1.33, 1.14, 12.08], [4.55, 3.34, 12.36], [3.91, 7.87, 12.48], [1.47, 5.71, 12.74], [0.0, 0.0, 13.83], [2.82, 6.79, 13.83], [4.17, 5.71, 14.92], [1.73, 7.87, 15.18], [1.09, 3.34, 15.3], [4.29, 1.18, 15.56], [2.82, 4.53, 16.65], [0.0, 2.26, 16.65], [1.35, 1.18, 17.74], [4.55, 3.34, 18.0], [3.91, 7.87, 18.12], [1.47, 5.71, 18.38], [0.0, 0.0, 19.47], [2.82, 6.79, 19.47], [4.17, 5.71, 20.56], [1.73, 7.88, 20.83], [1.02, 3.41, 20.83], [4.3, 1.14, 21.2], [2.8, 4.47, 22.22], [0.02, 2.29, 22.2], [1.52, 1.29, 23.21], [4.53, 3.29, 23.59], [3.81, 7.36, 23.89], [1.34, 5.3, 24.12], [0.46, 0.78, 25.34], [2.59, 6.43, 25.23], [3.53, 5.3, 26.7], [1.43, 7.67, 26.38], [3.79, 17.0, 6.85], [1.34, 14.73, 7.01], [5.18, 8.21, 8.85], [2.59, 15.78, 8.01], [4.07, 14.78, 9.16], [1.82, 16.97, 9.56], [1.07, 12.41, 9.67], [4.23, 10.26, 9.93], [2.82, 13.59, 11.01], [5.63, 11.3, 11.01], [1.33, 10.2, 12.08], [4.55, 12.4, 12.36], [3.91, 16.93, 12.48], [1.47, 14.77, 12.74], [0.0, 9.06, 13.83], [2.82, 15.85, 13.83], [4.17, 14.77, 14.92], [1.73, 16.93, 15.18], [1.09, 12.4, 15.3], [4.29, 10.24, 15.56], [2.82, 13.59, 16.65], [0.0, 11.32, 16.65], [1.35, 10.24, 17.74], [4.55, 12.4, 18.0], [3.91, 16.93, 18.12], [1.47, 14.77, 18.38], [0.0, 9.06, 19.47], [2.82, 15.85, 19.47], [4.17, 14.77, 20.56], [1.73, 16.94, 20.82], [1.11, 12.5, 21.16], [4.32, 10.27, 21.27], [2.9, 13.71, 22.4], [5.63, 11.34, 22.41], [1.26, 10.19, 23.55], [4.53, 12.42, 23.78], [4.59, 17.2, 24.16], [1.77, 15.44, 23.98], [5.37, 8.92, 25.01], [3.18, 16.23, 25.18], [3.66, 14.45, 26.19], [2.36, 17.58, 26.59], [2.68, 11.61, 50.75], [1.68, 12.87, 48.99], [3.85, 10.5, 49.0], [5.57, 11.67, 47.55], [2.76, 8.65, 47.6], [4.16, 13.19, 46.09], [1.33, 10.13, 46.1], [2.75, 11.66, 44.63], [5.57, 8.64, 44.63], [1.34, 7.13, 43.15], [4.16, 10.15, 43.15], [5.57, 11.66, 41.67], [2.75, 8.64, 41.67], [4.16, 7.13, 40.2], [1.34, 10.15, 40.2], [2.75, 11.66, 38.72], [5.57, 8.64, 38.72], [1.34, 13.17, 37.24], [4.16, 10.15, 37.24], [5.57, 11.66, 35.77], [2.75, 8.64, 35.77], [4.16, 7.13, 34.29], [1.34, 10.15, 34.29], [2.75, 11.66, 32.81], [5.57, 8.64, 32.81], [1.23, 7.01, 31.37], [4.05, 10.07, 31.4], [0.05, 11.55, 30.09], [2.68, 8.53, 29.92], [4.51, 13.33, 28.98], [1.0, 9.71, 28.56], [4.55, 9.67, 27.19], [2.68, 5.57, 50.75], [1.68, 6.83, 48.99], [3.85, 4.46, 49.0], [5.57, 5.63, 47.55], [2.76, 2.61, 47.6], [4.16, 7.15, 46.09], [1.33, 4.09, 46.1], [2.75, 5.62, 44.63], [5.57, 2.6, 44.63], [1.34, 1.09, 43.15], [4.16, 4.11, 43.15], [5.57, 5.62, 41.67], [2.75, 2.6, 41.67], [4.16, 1.09, 40.2], [1.34, 4.11, 40.2], [2.75, 5.62, 38.72], [5.57, 2.6, 38.72], [1.34, 7.13, 37.24], [4.16, 4.11, 37.24], [5.57, 5.62, 35.77], [2.75, 2.6, 35.77], [4.16, 1.09, 34.29], [1.34, 4.11, 34.29], [2.75, 5.62, 32.81], [5.57, 2.6, 32.81], [1.37, 1.12, 31.38], [4.22, 4.19, 31.31], [5.62, 5.61, 29.64], [2.68, 2.71, 29.85], [4.19, 7.28, 28.25], [1.53, 4.23, 28.07], [5.55, 2.55, 26.89], [2.68, 17.65, 50.75], [1.68, 0.79, 48.99], [3.85, 16.54, 49.0], [5.57, 17.71, 47.55], [2.76, 14.69, 47.6], [4.16, 1.12, 46.09], [1.33, 16.17, 46.1], [2.75, 17.7, 44.63], [5.57, 14.68, 44.63], [1.34, 13.17, 43.15], [4.16, 16.19, 43.15], [5.57, 17.7, 41.67], [2.75, 14.68, 41.67], [4.16, 13.17, 40.2], [1.34, 16.19, 40.2], [2.75, 17.7, 38.72], [5.57, 14.68, 38.72], [1.34, 1.09, 37.24], [4.16, 16.19, 37.24], [5.57, 17.7, 35.77], [2.75, 14.68, 35.77], [4.16, 13.17, 34.29], [1.34, 16.19, 34.29], [2.75, 17.7, 32.81], [5.57, 14.68, 32.81], [1.4, 13.21, 31.45], [4.14, 16.2, 31.4], [5.58, 17.65, 29.87], [2.69, 14.73, 29.86], [4.44, 1.41, 28.74], [1.17, 16.09, 28.33], [5.6, 14.31, 26.93]], "relaxed_positions_A": [[3.79, 7.94, 6.85], [1.34, 5.67, 7.01], [5.18, 17.26, 8.85], [2.59, 6.72, 8.01], [4.07, 5.72, 9.16], [1.82, 7.91, 9.56], [1.07, 3.35, 9.67], [4.23, 1.2, 9.93], [2.82, 4.53, 11.01], [5.63, 2.24, 11.01], [1.33, 1.14, 12.08], [4.55, 3.34, 12.36], [3.91, 7.87, 12.48], [1.47, 5.71, 12.74], [0.0, 0.0, 13.83], [2.82, 6.79, 13.83], [4.17, 5.71, 14.92], [1.73, 7.87, 15.18], [1.09, 3.34, 15.3], [4.29, 1.18, 15.56], [2.82, 4.53, 16.65], [0.0, 2.26, 16.65], [1.35, 1.18, 17.74], [4.55, 3.34, 18.0], [3.91, 7.87, 18.12], [1.47, 5.71, 18.38], [0.0, 0.0, 19.47], [2.82, 6.79, 19.47], [4.17, 5.71, 20.56], [1.73, 7.88, 20.82], [1.02, 3.4, 20.9], [4.26, 1.21, 21.14], [2.8, 4.43, 22.24], [0.01, 2.23, 22.26], [1.27, 1.13, 23.36], [4.51, 3.31, 23.62], [3.85, 7.63, 23.8], [1.45, 5.48, 24.13], [-0.39, 0.73, 25.45], [2.72, 6.63, 25.2], [3.83, 5.64, 26.63], [1.54, 7.86, 26.37], [3.79, 17.0, 6.85], [1.34, 14.73, 7.01], [5.18, 8.21, 8.85], [2.59, 15.78, 8.01], [4.07, 14.78, 9.16], [1.82, 16.97, 9.56], [1.07, 12.41, 9.67], [4.23, 10.26, 9.93], [2.82, 13.59, 11.01], [5.63, 11.3, 11.01], [1.33, 10.2, 12.08], [4.55, 12.4, 12.36], [3.91, 16.93, 12.48], [1.47, 14.77, 12.74], [0.0, 9.06, 13.83], [2.82, 15.85, 13.83], [4.17, 14.77, 14.92], [1.73, 16.93, 15.18], [1.09, 12.4, 15.3], [4.29, 10.24, 15.56], [2.82, 13.59, 16.65], [0.0, 11.32, 16.65], [1.35, 10.24, 17.74], [4.55, 12.4, 18.0], [3.91, 16.93, 18.12], [1.47, 14.77, 18.38], [0.0, 9.06, 19.47], [2.82, 15.85, 19.47], [4.17, 14.77, 20.56], [1.73, 16.93, 20.83], [1.14, 12.44, 20.97], [4.31, 10.24, 21.23], [2.85, 13.68, 22.35], [5.66, 11.35, 22.29], [1.36, 10.24, 23.41], [4.57, 12.4, 23.67], [4.34, 16.67, 23.78], [1.47, 14.89, 24.02], [5.49, 9.07, 24.95], [2.96, 15.95, 24.96], [3.56, 14.26, 26.14], [2.18, 17.43, 26.17], [2.81, 11.99, 50.71], [1.81, 13.25, 48.95], [3.98, 10.88, 48.96], [5.71, 12.06, 47.51], [2.9, 9.04, 47.57], [4.29, 13.58, 46.05], [1.46, 10.51, 46.06], [2.88, 12.04, 44.59], [5.7, 9.02, 44.59], [1.47, 7.51, 43.11], [4.29, 10.53, 43.11], [5.7, 12.04, 41.63], [2.88, 9.02, 41.63], [4.29, 7.51, 40.16], [1.47, 10.53, 40.16], [2.88, 12.04, 38.68], [5.7, 9.02, 38.68], [1.47, 13.55, 37.2], [4.29, 10.53, 37.2], [5.7, 12.04, 35.73], [2.88, 9.02, 35.73], [4.29, 7.51, 34.25], [1.47, 10.53, 34.25], [2.88, 12.04, 32.77], [5.7, 9.02, 32.77], [1.42, 7.44, 31.33], [4.19, 10.45, 31.34], [0.16, 11.91, 30.03], [2.82, 8.95, 29.83], [4.45, 13.67, 29.01], [1.14, 10.12, 28.45], [4.7, 10.0, 27.09], [2.81, 5.96, 50.71], [1.81, 7.21, 48.95], [3.98, 4.85, 48.96], [5.71, 6.02, 47.51], [2.9, 3.0, 47.57], [4.29, 7.54, 46.05], [1.46, 4.48, 46.06], [2.88, 6.0, 44.59], [5.7, 2.98, 44.59], [1.47, 1.48, 43.11], [4.29, 4.49, 43.11], [5.7, 6.0, 41.63], [2.88, 2.98, 41.63], [4.29, 1.48, 40.16], [1.47, 4.49, 40.16], [2.88, 6.0, 38.68], [5.7, 2.98, 38.68], [1.47, 7.51, 37.2], [4.29, 4.49, 37.2], [5.7, 6.0, 35.73], [2.88, 2.98, 35.73], [4.29, 1.48, 34.25], [1.47, 4.49, 34.25], [2.88, 6.0, 32.77], [5.7, 2.98, 32.77], [1.52, 1.5, 31.22], [4.38, 4.56, 31.25], [5.77, 6.07, 29.68], [3.0, 3.02, 29.81], [4.36, 7.63, 28.17], [1.76, 4.66, 28.17], [6.29, 2.99, 26.82], [2.81, 18.03, 50.71], [1.81, 1.17, 48.95], [3.98, 16.92, 48.96], [5.71, 18.1, 47.51], [2.9, 15.08, 47.57], [4.29, 1.5, 46.05], [1.46, 16.55, 46.06], [2.88, 18.08, 44.59], [5.7, 15.06, 44.59], [1.47, 13.55, 43.11], [4.29, 16.57, 43.11], [5.7, 18.08, 41.63], [2.88, 15.06, 41.63], [4.29, 13.55, 40.16], [1.47, 16.57, 40.16], [2.88, 18.08, 38.68], [5.7, 15.06, 38.68], [1.47, 1.48, 37.2], [4.29, 16.57, 37.2], [5.7, 18.08, 35.73], [2.88, 15.06, 35.73], [4.29, 13.55, 34.25], [1.47, 16.57, 34.25], [2.88, 18.08, 32.77], [5.7, 15.06, 32.77], [1.51, 13.58, 31.39], [4.28, 16.63, 31.29], [5.67, 18.08, 29.75], [2.7, 15.17, 29.84], [4.68, 1.89, 28.26], [1.05, 16.41, 28.15], [5.51, 14.42, 26.89]], "largest_force_eV_per_A": 0.055}, "notes_on_the_results": {"warnings": ["InPS₄'s bare levels, and so the dipole, are those of its partly filled plane, and may be far from a real surface's. So may the line-up, where the crystals hardly bond.", "CdS's bare levels, and so the dipole, are those of its partly filled plane, and may be far from a real surface's. So may the line-up, where the crystals hardly bond.", "The joined cell has rearranged, moving an atom of S in CdS by 1.4 Å, and another search could end elsewhere."]}, "run_times": ["structure search with the learned potential PET-MAD and D3 (180 atoms): 467 s on 16 vCPUs (AMD EPYC).", "r²SCAN+rVV10 potentials and edges of a bulk crystal in our DFT code, 2 runs (2 to 6 atoms): 9 to 13 s each on 16 vCPUs (AMD EPYC, Intel Xeon).", "HSE06 band edges of a bulk crystal in our DFT code, 2 runs (2 to 6 atoms): 7 to 31 s each on 16 vCPUs (Intel Xeon).", "r²SCAN+rVV10 relaxation of a slab in our DFT code, 6 runs (84 to 180 atoms): 105 to 3,619 s each on 16 vCPUs (Intel Xeon).", "r²SCAN+rVV10 single point of a slab in our DFT code, 5 runs (84 to 180 atoms): 36 to 521 s each on 16 vCPUs (AMD EPYC, Intel Xeon)."]}